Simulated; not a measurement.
{"reaction": "BCl3 + H2O2 → BCl2OOH + HCl", "what": "Protolysis in the gas: the OOH of H2O2 takes the place of Cl on B, and that leaves with its H.", "about": "One reaction of two uncharged molecules in the gas. The first is a precursor for atomic layer or chemical vapour deposition, a fragment of one or the product of its earlier exchanges, and the other a co-reactant, etchant, by-product or radical that it may meet. Such reactions run where doses overlap, and are only analogues of those on a surface. The reaction was listed by rule, so the same pair may react faster in another way, and its molecules may never have been made. Each is taken as a monomer, though some, such as BH3 and many of Al's, dimerise. Formulas show which atoms are joined, and no multiple bonds.", "method": {"program": "PySCF 2.15.1, in Gaussian basis sets with density fitting. Elements beyond Kr have scalar-relativistic core potentials, and lighter ones no relativity.", "search": "The learned potential OrbMol-v2 searched each molecule's shapes, conformers and spins. It sought the path from random guesses with the bonds half made, and by drawing the free molecules together, and followed each saddle down on both sides. Isomers of one complex are taken to interconvert freely.", "structures": "The lowest few forms of each molecule and the lowest path's saddles were relaxed in ωB97X-D3(BJ), in def2-TZVP with def2-SVP on C and H. So were that path's intermediates, and the reactants' complex and the deepest one where the potential binds them by over 34 kJ/mol, in one whole spin. That functional also gave the harmonic vibrations (by finite differences), the dipoles, the Mayer bond orders and the Hirshfeld charges, whose free atoms are spherical, spin-restricted Hartree–Fock ones.", "energies": "Single points on those structures in def2-TZVPD, with no counterpoise correction. ωB97M-V is the main method, and each molecule has the spin that is lowest in it. Open shells are unrestricted, and so is a singlet saddle, pair's complex or molecule with a partly filled d shell, where ωB97X-D3(BJ) finds that lower. Those states were tested for stability only in that functional, from which the others start. The d⁰ molecules of Cr, Ru and Os were tested too, unless a doubt says otherwise, but are taken as open shells only where all four functionals prefer that by 8 kJ/mol or more, since exact exchange favours it. Other singlet molecules are restricted and untested. r²SCAN has no exact exchange, and usually puts barriers too low. Spin–orbit coupling is left out, but for the levels of free O, OH and halogen atoms, which are from separate first-order PBE0 runs in our DFT code.", "CCSD(T)": "On restricted Hartree–Fock orbitals with a frozen core, in def2-TZVPP, plus MP2's change on going to def2-QZVPP. It isn't extrapolated to a complete basis. Transition metals' outer s and p shells, and the d shells of Ga to Br and In to I, are correlated in these valence bases with no counterpoise correction, which overbinds their saddles and complexes (by up to 26 kJ/mol, or 39%, in a few tests in MP2).", "thermal_terms": "Ideal gases at 1 bar, of rigid rotors with unscaled harmonic vibrations, each in one conformer. The entropy of modes under about 100 cm⁻¹ is damped by Grimme's formula. All the methods share these terms.", "rates": "Transition-state theory from the free reactants over each saddle, with Eckart's tunnelling. That is in series with their meeting, as hard spheres 5 Å across, and with the products' parting, by detailed balance with such a meeting (or for a single product, with its falling apart at kT/h). They're forward rates, in the limit of high pressure, with any complex in a steady state. An error of 10 kJ/mol changes one eightfold at 300 °C. The shared entropies' error can be tenfold too, and isn't in the spread."}, "known_errors": ["Against measurements on small molecules, ωB97M-V missed three of our five marks. Its reaction enthalpies are off by 7 kJ/mol on average (8%) in 27 cases with no transition metal, which passed, and by 20 (24%) in 14 with one, which missed. Its 16 rates of abstraction are off threefold on average, which passed. Its 12 other rates are off twentyfold, and their changes between like cases by 106%, which missed. The worst are its only two of transition metals: Ti(NMe2)4 with NH3 is ten million times too slow, for no known reason, and Fe(CO)4 with H2, which changes spin, 20,000 times too fast. Its 20 activation energies are off by 7 kJ/mol (42%), which missed. In that order CCSD(T), which lacks that Ti case, is off by 6%, 16%, elevenfold, eightfold and 21%. Four more cases have no calculated rate. Nearly all the rates are of silanes and germanes, and none is of Mo, W, Ru, Rh or Ir, nor of an exchange between centres, a silylation, an addition to an oxo or a transfer of O.", "In 47 random cases with a rate, most of them small, a separate search from other random starts gave one over ten times higher in 1 (2%), by 300,000 times, and over ten times lower in 2.", "DFT refines only the potential's lowest saddle for a stage, unless that fails. "], "molecules": {"BCl3": {"spin": "singlet", "reacting_bonds": ["B–Cl 1.74 Å, order 1.33"], "charges_e": ["B +0.16"], "dipole_D": 0.0, "symmetry_number": 6}, "H2O2": {"spin": "singlet", "reacting_bonds": ["H–O 0.97 Å, order 0.98"], "dipole_D": 1.85, "symmetry_number": 2}, "BCl2OOH": {"spin": "singlet", "reacting_bonds": ["B–O 1.36 Å, order 1.34; summed over that group's 2 donor atoms, 1.39"], "charges_e": ["B +0.20"], "dipole_D": 1.96, "symmetry_number": 1}, "HCl": {"spin": "singlet", "reacting_bonds": ["H–Cl 1.28 Å, order 0.99"], "dipole_D": 1.26, "symmetry_number": 1}}, "reaction_enthalpy_at_298_K_kJ_mol": {"ωB97M-V": -49.2, "PW6B95-D3(BJ)": -48.2, "PBE0-D3(BJ)": -44.2, "r²SCAN-D4": -51.2, "CCSD(T)": -49.2, "range": "7.0 kJ/mol, 14% of their mean size", "signs": "agree"}, "of_which_zero_point_kJ_mol": -7.6, "reaction_entropy_at_298_K_J_mol_K": -6.3, "ωB97M-V_reaction_free_energy_at_1_bar_kJ_mol": {"100 °C": -46.8, "200 °C": -46.3, "300 °C": -45.9, "400 °C": -45.6}, "paths": [{"whole_spin": "singlet", "tries": 264, "path": "The lowest found. A lower one may exist.", "stages": [{"saddle_between": "the reactants' complex and the products' complex, by descents in DFT", "imaginary_mode_cm-1": "1155i", "enthalpy_over_the_free_reactants_at_298_K_kJ_mol": {"ωB97M-V": 48.0, "PW6B95-D3(BJ)": 50.8, "PBE0-D3(BJ)": 40.1, "r²SCAN-D4": 30.5, "CCSD(T)": 53.8, "range": "23.3 kJ/mol, 52% of their mean size", "signs": "agree"}, "of_which_zero_point_kJ_mol": -7.6, "entropy_at_298_K_J_mol_K": -152.7, "parting": ["B–Cl 2.18 Å, order 0.67", "H–O 1.29 Å, order 0.34"], "forming": ["B–O 1.50 Å, order 0.92; summed over that group's 2 donor atoms, 0.99", "H–Cl 1.50 Å, order 0.57"], "charge_on_the_first_reactants_atoms_e": -0.09, "structure_Å": "Cl 0.00 0.00 0.00; B 0.41 -0.14 -1.72; Cl 0.08 -1.63 -2.58; Cl 2.54 0.29 -1.99; O -0.08 2.29 -1.87; H -0.35 1.99 -0.98; O 0.14 1.07 -2.57; H 1.43 1.04 -2.68"}], "lowest_complexes_found": [{"what": "the reactants' complex", "enthalpy_over_the_free_reactants_at_298_K_kJ_mol": {"ωB97M-V": -30.6, "PW6B95-D3(BJ)": -23.3, "PBE0-D3(BJ)": -30.5, "r²SCAN-D4": -32.1, "range": "8.8 kJ/mol, 30% of their mean size", "signs": "agree"}, "entropy_at_298_K_J_mol_K": -156.6, "parting": ["B–Cl 1.83 Å, order 1.13", "H–O 0.99 Å, order 0.91"], "forming": ["B–O 1.68 Å, order 0.67; summed over that group's 2 donor atoms, 0.71", "H–Cl 2.22 Å, order 0.10"], "charge_on_the_first_reactants_atoms_e": -0.28}]}], "rates": {"°C": [100, 200, 300, 400], "log10_rate_constant_cm3_per_molecule_and_s": {"ωB97M-V": [-20.7, -19.3, -18.3, -17.6], "PW6B95-D3(BJ)": [-21.1, -19.6, -18.6, -17.8], "PBE0-D3(BJ)": [-19.6, -18.4, -17.6, -16.9], "r²SCAN-D4": [-18.3, -17.4, -16.7, -16.2], "CCSD(T)": [-21.5, -19.9, -18.8, -18.0], "range": [3.2, 2.5, 2.1, 1.8]}, "ωB97M-V_log10_chance_per_collision": [-11.4, -10.0, -9.0, -8.3], "ωB97M-V_limited_at_300_°C_by": "a saddle", "ωB97M-V_tunnelling_factor_at_the_highest_saddle": [2.6, 1.8, 1.5, 1.3]}, "run_times": ["search over shapes, conformers and spins, with the learned potential OrbMol-v2, 4 runs (2 to 6 atoms): 10 to 18 s each on 4 vCPUs (AMD EPYC, Intel Xeon).", "ωB97X-D3(BJ) relaxations and vibrations, and single points in four functionals, in PySCF, 3 runs (2 to 4 atoms): 8 to 66 s each on 4 vCPUs (AMD EPYC).", "ωB97X-D3(BJ) relaxations and vibrations, and single points in four functionals, in PySCF (6 atoms): 106 s on 8 vCPUs (Intel Xeon).", "search for a reaction's path, with the learned potential OrbMol-v2, 2 runs (8 atoms): 148 to 238 s each on 16 vCPUs (AMD EPYC).", "ωB97X-D3(BJ) saddle search and vibrations, and single points in four functionals, in PySCF (8 atoms): 778 s on 8 vCPUs (Intel Xeon).", "ωB97X-D3(BJ) relaxation of a complex, its vibrations, and single points in four functionals, in PySCF (8 atoms): 277 s on 8 vCPUs (AMD EPYC).", "CCSD(T) in a triple-zeta basis, and MP2 in that and a quadruple-zeta one, in PySCF, 2 runs (6 to 8 atoms): 90 to 584 s each on 8 vCPUs (AMD EPYC, Intel Xeon).", "CCSD(T) in a triple-zeta basis, and MP2 in that and a quadruple-zeta one, in PySCF, 3 runs (2 to 4 atoms): 4 to 63 s each on 4 vCPUs (AMD EPYC)."]}